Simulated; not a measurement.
{"material": "Pnma YF₃(010) on Fd-3m La₂Zr₂O₇(110)", "family": "junctions of semiconductors and insulators", "design": {"substrate": "La2Zr2O7", "film": "YF3", "fit": 1}, "method": "One abrupt interface between two stoichiometric slabs in vacuum, at 0 K, with the film strained to the substrate. Indices are on the axes of each space group's standard setting. Each crystal was relaxed beforehand in r²SCAN+rVV10 in VASP. The learned potential PET-MAD ranked its faces and endings, and with D3 chose the arrangement, and but for magnetic metals and some other magnets set the film's thinning and inner displacements and each slab's far face, which DFT holds as they are. r²SCAN+rVV10 in our DFT code (PAW, 480 eV, dipole correction) relaxed up to 6 Å on each side of the interface, and the same atoms of each slab alone, for up to three pairs of endings. The values are those of the pair with the highest work of separation less the cost of its two cuts, which is the potential's less what the bare slabs gain in DFT. Band edges are those of the unstrained bulk crystals in HSE06, plus any spin–orbit shift from r²SCAN in VASP, lined up by the atoms' potentials in each slab's middle, and followed to the interface along any field there.", "check_against_measurements": {"summary": "The valence offsets were compared with published measurements on 103 pairs, whatever face was measured, and the conduction offsets on 40, many of them derived from measured gaps. They were 0.91 and 0.93 eV off (root mean square). Half of the valence offsets were within 0.38 eV, but 19 missed by over 1 eV, and the worst by 3.9 eV. Sorted afterwards, those with a face that is said to be made neutral by a partly filled plane, or with a warning of a field, did no better than predicting no change, and those with a gap of over 6 eV were about 1.2 eV off. The work and the dipole are unchecked. About a fifth of the library was added after this comparison: most of its magnets, ordered alloys and semimetals, every crystal of over 24 atoms, and those with Pr, Nd or a noble gas.", "properties": {"valence offset": {"bar": "missed, with a mean error in a change of 0.92 eV, against a bar of 0.35 and 1.76 for predicting no change", "least_change_taken_as_resolved": "0.95 eV"}, "conduction offset": {"bar": "missed, with a mean error in a change of 0.70 eV, against a bar of 0.35 and 1.42 for predicting no change", "least_change_taken_as_resolved": "0.95 eV"}}}, "known_limit": "Our DFT code often warns that a k-mesh, which is shifted off Γ, lacks the crystal's symmetry. For 107 bulk crystals with that warning, the HSE06 gaps were within 0.1 eV of VASP's. Its effect on the slabs is untested.", "warnings": ["Nothing tests how far the two crystals would react in time, or whether this interface could be grown. Other faces, endings or oxygen contents can give very different values."], "caution": "Some of these results are doubtful; see the notes after them.", "substrate": {"formula": "La2Zr2O7", "space_group": "Fd-3m", "lattice_lengths_A": [10.784, 10.784, 10.784], "face": "(110)", "cells_in_the_ending": 1, "outer_planes_before_relaxing": "O₂, LaZr at 0.3 Å, O₂ at 0.7 Å, La₂Zr₂O₆ at 2.2 Å (the cut goes through a plane of O₄, and leaves it partly filled, with O₂)", "on_the_relaxed_bare_face": "each element's outermost atom lies at a depth of 0.0 Å for O, 0.2 Å for La and 0.3 Å for Zr", "hse06_gap_eV": 5.55, "r2scan_rvv10_gap_without_spin_orbit_coupling_eV": 4.49, "spin_orbit_coupling_included": true, "bare_ionisation_energy_eV": 6.64, "bare_electron_affinity_eV": 1.1}, "film": {"formula": "YF3", "space_group": "Pnma", "lattice_lengths_A": [6.37, 6.835, 4.34], "face": "(010)", "cells_in_the_ending": 1, "outer_planes_before_relaxing": "F₂, Y₂F₂ at 1.3 Å, F₂ at 2.6 Å", "on_the_relaxed_bare_face": "each element's outermost atom lies at a depth of 0.0 Å for F and 1.3 Å for Y", "note": "The lattice lengths are the unstrained crystal's, and the bare levels the strained film's.", "hse06_gap_eV": 10.31, "r2scan_rvv10_gap_without_spin_orbit_coupling_eV": 8.72, "spin_orbit_coupling_included": true, "bare_ionisation_energy_eV": 10.86, "bare_electron_affinity_eV": 0.54}, "fit": "3 cells of YF₃(010) on 1 of La₂Zr₂O₇(110), with [101] along [1-10], in 82.2 Å² and 254 atoms; the film is strained by +1.5% and −2.3% in the plane and +0.7% along its normal", "values": {"valence_offset_eV": -3.22, "conduction_offset_eV": 1.55, "work_of_separation_J_per_m2": 0.74, "shortest_distance_across_A": 2.19, "interface_dipole_eV": 1.0, "alignment": "straddling (type I), with the lower conduction edge in La₂Zr₂O₇ and the higher valence edge in La₂Zr₂O₇"}, "standard_errors": {}, "definitions": {"valence_offset_eV": "The film's valence edge less the substrate's.", "conduction_offset_eV": "The film's conduction edge less the substrate's.", "work_of_separation_J_per_m2": "The energy to part the interface into two relaxed slabs, with the film still strained.", "shortest_distance_across_A": "The shortest distance between an atom of the substrate and one of the film.", "interface_dipole_eV": "How far joining raises the film's levels against the substrate's, from where a common vacuum level puts them."}, "search": ["the learned potential PET-MAD, with D3's dispersion, relaxed 32 placings, and has a work of separation of 0.81 J/m² for this one", "La₂Zr₂O₇ ends, before relaxing and in one cell of its face, in O₂, LaZr at 0.3 Å, O₂ at 0.7 Å, La₂Zr₂O₆ at 2.2 Å (the cut goes through a plane of O₄, and leaves it partly filled, with O₂)", "YF₃ ends, before relaxing and in one cell of its face, in F₂, Y₂F₂ at 1.3 Å, F₂ at 2.6 Å"], "other_endings": [], "bonding": "shortest distance across 2.19 Å (Y–O, the film's atom first); contacts within 1.17 times their covalent radii and 0.7 Å of both atoms' shortest: Y–O 3.6 per nm² at 2.19–2.30 Å, F–Zr 2.4 per nm² at 2.37–2.66 Å, F–La 6.1 per nm² at 2.40–2.85 Å", "structure": {"cell_A": [[7.625, 0.0, 0.0], [0.0, 10.784, 0.0], [0.0, 0.0, 53.76]], "symbols": "O O La Zr O O La La Zr Zr O O O O O O O O O O La La Zr Zr O O O O La La Zr Zr O O O O O O O O O O La La Zr Zr O O O O La La Zr Zr O O O O O O O O O O La La Zr Zr O O O O La La Zr Zr O O O O O O O O O O La La Zr Zr O O O O La La Zr Zr O O O O O O O O La Zr O O F F Y Y F F F F F F Y Y F F F F F F Y Y F F F F F F Y Y F F F F F F Y Y F F F F F F Y Y F F F F F F Y Y F F F F F F Y Y F F F F F F Y Y F F F F F F Y Y F F F F F F Y Y F F F F F F Y Y F F F F F F Y Y F F F F F F Y Y F F F F F F Y Y F F F F F F Y Y F F F F F F Y Y F F F F F F Y Y F F F F", "substrate_atoms": 110, "positions_from_the_learned_potential_A": [[5.93, 8.13, 6.8], [1.7, 8.14, 6.79], [3.81, 9.62, 7.02], [7.62, 9.26, 7.12], [1.49, 0.01, 7.35], [6.13, 0.01, 7.35], [1.93, 6.74, 8.8], [5.7, 6.74, 8.8], [1.81, 1.2, 8.96], [5.82, 1.2, 8.96], [3.81, 8.34, 8.83], [0.0, 5.55, 8.95], [0.0, 2.13, 8.89], [3.81, 0.68, 8.67], [0.0, 8.57, 8.95], [3.81, 5.23, 8.88], [1.6, 10.75, 10.49], [2.25, 2.71, 10.34], [5.37, 2.71, 10.34], [6.03, 10.75, 10.49], [7.62, 4.05, 10.64], [3.81, 9.31, 10.88], [7.62, 9.36, 10.87], [3.81, 4.12, 10.65], [6.03, 8.11, 11.12], [5.38, 5.39, 11.16], [2.24, 5.39, 11.15], [1.6, 8.11, 11.13], [5.72, 1.35, 12.69], [1.91, 1.35, 12.69], [5.72, 6.74, 12.69], [1.91, 6.74, 12.69], [0.0, 2.7, 12.69], [3.81, 0.0, 12.69], [3.81, 7.63, 12.69], [0.0, 5.85, 12.69], [3.81, 3.16, 12.69], [0.0, 10.32, 12.69], [5.39, 5.39, 14.27], [6.05, 8.09, 14.27], [1.58, 8.09, 14.27], [2.23, 5.39, 14.27], [3.81, 9.44, 14.59], [0.0, 4.04, 14.59], [3.81, 4.04, 14.59], [0.0, 9.44, 14.59], [2.23, 2.7, 14.92], [1.58, 0.0, 14.92], [6.05, 0.0, 14.92], [5.39, 2.7, 14.92], [1.91, 6.74, 16.5], [5.72, 6.74, 16.5], [1.91, 1.35, 16.5], [5.72, 1.35, 16.5], [3.81, 8.09, 16.5], [0.0, 5.39, 16.5], [0.0, 2.23, 16.5], [3.81, 0.46, 16.5], [0.0, 8.55, 16.5], [3.81, 4.93, 16.5], [1.58, 0.0, 18.08], [2.23, 2.7, 18.08], [5.39, 2.7, 18.08], [6.05, 0.0, 18.08], [0.0, 4.04, 18.4], [3.81, 9.44, 18.4], [0.0, 9.44, 18.4], [3.81, 4.04, 18.4], [6.05, 8.09, 18.73], [5.39, 5.39, 18.73], [2.23, 5.39, 18.73], [1.58, 8.09, 18.73], [5.72, 1.35, 20.31], [1.91, 1.35, 20.31], [5.72, 6.74, 20.31], [1.91, 6.74, 20.31], [0.0, 2.7, 20.31], [3.81, 0.0, 20.31], [3.81, 7.63, 20.31], [0.0, 5.85, 20.31], [3.81, 3.16, 20.31], [0.0, 10.32, 20.31], [5.34, 5.42, 21.87], [6.11, 8.3, 21.59], [1.58, 8.07, 21.95], [2.21, 5.42, 21.89], [3.9, 9.23, 22.13], [7.55, 4.09, 22.31], [3.79, 4.13, 22.32], [0.05, 9.39, 22.27], [2.19, 2.73, 22.46], [1.75, 0.02, 22.27], [6.08, 10.76, 22.77], [5.37, 2.73, 22.7], [1.81, 6.57, 24.15], [5.54, 6.43, 24.7], [1.86, 1.26, 23.82], [5.84, 1.35, 24.15], [3.73, 8.03, 24.08], [7.51, 5.39, 24.13], [0.06, 2.2, 24.08], [3.78, 0.83, 24.42], [7.25, 8.29, 24.08], [3.69, 5.01, 24.16], [1.23, 10.33, 24.73], [6.34, 0.36, 25.97], [3.44, 9.54, 25.81], [7.43, 9.33, 25.79], [5.56, 8.37, 26.25], [1.39, 8.09, 26.36], [4.32, 4.05, 46.96], [2.32, 1.47, 46.97], [6.13, 3.79, 45.69], [2.69, 3.27, 45.69], [2.27, 5.48, 45.74], [0.45, 2.66, 45.75], [2.39, 1.47, 44.36], [4.34, 4.11, 44.36], [3.91, 6.53, 43.53], [1.99, 3.85, 43.53], [0.15, 4.25, 42.23], [3.67, 4.67, 42.23], [4.09, 2.44, 42.21], [5.82, 5.39, 42.22], [1.99, 3.83, 40.93], [3.89, 6.54, 40.93], [4.31, 4.14, 40.06], [2.41, 1.43, 40.06], [6.15, 3.71, 38.78], [2.63, 3.3, 38.78], [2.21, 5.54, 38.78], [0.49, 2.59, 38.78], [2.41, 1.43, 37.49], [4.31, 4.14, 37.49], [3.89, 6.54, 36.62], [1.99, 3.83, 36.62], [0.15, 4.26, 35.34], [3.67, 4.67, 35.34], [4.09, 2.44, 35.34], [5.81, 5.39, 35.33], [1.99, 3.83, 34.05], [3.89, 6.54, 34.05], [4.31, 4.14, 33.18], [2.41, 1.43, 33.18], [6.12, 3.72, 31.84], [2.55, 3.35, 31.97], [2.2, 5.57, 31.84], [0.44, 2.56, 31.87], [2.46, 1.45, 30.78], [4.15, 4.14, 30.62], [3.77, 6.66, 29.67], [1.86, 3.56, 29.61], [7.6, 4.36, 28.28], [3.44, 4.77, 28.51], [4.09, 2.69, 28.36], [5.6, 5.28, 28.79], [1.89, 4.0, 27.07], [4.04, 6.26, 26.96], [6.86, 0.46, 46.96], [4.86, 8.66, 46.97], [1.05, 0.2, 45.69], [5.23, 10.46, 45.69], [4.81, 1.89, 45.74], [2.99, 9.85, 45.75], [4.93, 8.66, 44.36], [6.88, 0.52, 44.36], [6.45, 2.94, 43.53], [4.53, 0.26, 43.53], [2.69, 0.66, 42.23], [6.21, 1.07, 42.23], [6.63, 9.63, 42.21], [0.73, 1.79, 42.22], [4.53, 0.24, 40.93], [6.43, 2.95, 40.93], [6.85, 0.55, 40.06], [4.95, 8.62, 40.06], [1.06, 0.12, 38.78], [5.17, 10.49, 38.78], [4.75, 1.94, 38.78], [3.03, 9.77, 38.78], [4.95, 8.62, 37.49], [6.85, 0.55, 37.49], [6.43, 2.95, 36.62], [4.53, 0.24, 36.62], [2.7, 0.66, 35.34], [6.21, 1.08, 35.34], [6.63, 9.63, 35.34], [0.73, 1.8, 35.33], [4.53, 0.24, 34.05], [6.43, 2.95, 34.05], [6.85, 0.55, 33.18], [4.95, 8.62, 33.18], [1.05, 0.08, 31.94], [5.19, 10.52, 31.82], [4.8, 1.94, 31.85], [3.07, 9.77, 31.89], [5.02, 8.64, 30.51], [6.89, 0.45, 30.46], [6.4, 2.92, 29.64], [4.49, 0.35, 29.59], [2.48, 1.16, 28.66], [6.01, 1.23, 28.1], [7.02, 9.38, 28.1], [0.51, 1.9, 28.1], [4.01, 0.64, 27.17], [6.24, 3.17, 26.96], [1.77, 7.65, 46.96], [7.41, 5.07, 46.97], [3.59, 7.38, 45.69], [0.15, 6.86, 45.69], [7.35, 9.08, 45.74], [5.54, 6.25, 45.75], [7.47, 5.07, 44.36], [1.8, 7.71, 44.36], [1.37, 10.13, 43.53], [7.07, 7.45, 43.53], [5.24, 7.85, 42.23], [1.13, 8.26, 42.23], [1.55, 6.03, 42.21], [3.27, 8.98, 42.22], [7.07, 7.43, 40.93], [1.35, 10.14, 40.93], [1.77, 7.74, 40.06], [7.5, 5.03, 40.06], [3.61, 7.31, 38.78], [0.09, 6.9, 38.78], [7.29, 9.13, 38.78], [5.57, 6.18, 38.78], [7.5, 5.03, 37.49], [1.77, 7.74, 37.49], [1.34, 10.14, 36.62], [7.07, 7.43, 36.62], [5.24, 7.85, 35.34], [1.13, 8.27, 35.34], [1.55, 6.03, 35.34], [3.27, 8.98, 35.33], [7.07, 7.43, 34.05], [1.35, 10.14, 34.05], [1.77, 7.74, 33.18], [7.5, 5.03, 33.18], [3.64, 7.36, 31.91], [0.09, 6.88, 31.91], [7.29, 9.1, 31.87], [5.57, 6.17, 31.81], [7.54, 4.99, 30.57], [1.79, 7.81, 30.7], [1.56, 10.19, 29.77], [7.21, 7.38, 29.65], [5.43, 7.57, 28.33], [1.39, 8.29, 28.56], [1.55, 6.03, 28.55], [3.54, 8.81, 28.18], [6.95, 6.19, 27.04], [1.6, 10.44, 27.33]], "relaxed_positions_A": [[5.93, 8.13, 6.8], [1.7, 8.14, 6.79], [3.81, 9.62, 7.02], [7.62, 9.26, 7.12], [1.49, 0.01, 7.35], [6.13, 0.01, 7.35], [1.93, 6.74, 8.8], [5.7, 6.74, 8.8], [1.81, 1.2, 8.96], [5.82, 1.2, 8.96], [3.81, 8.34, 8.83], [0.0, 5.55, 8.95], [0.0, 2.13, 8.89], [3.81, 0.68, 8.67], [0.0, 8.57, 8.95], [3.81, 5.23, 8.88], [1.6, 10.75, 10.49], [2.25, 2.71, 10.34], [5.37, 2.71, 10.34], [6.03, 10.75, 10.49], [7.62, 4.05, 10.64], [3.81, 9.31, 10.88], [7.62, 9.36, 10.87], [3.81, 4.12, 10.65], [6.03, 8.11, 11.12], [5.38, 5.39, 11.16], [2.24, 5.39, 11.15], [1.6, 8.11, 11.13], [5.72, 1.35, 12.69], [1.91, 1.35, 12.69], [5.72, 6.74, 12.69], [1.91, 6.74, 12.69], [0.0, 2.7, 12.69], [3.81, 0.0, 12.69], [3.81, 7.63, 12.69], [0.0, 5.85, 12.69], [3.81, 3.16, 12.69], [0.0, 10.32, 12.69], [5.39, 5.39, 14.27], [6.05, 8.09, 14.27], [1.58, 8.09, 14.27], [2.23, 5.39, 14.27], [3.81, 9.44, 14.59], [0.0, 4.04, 14.59], [3.81, 4.04, 14.59], [0.0, 9.44, 14.59], [2.23, 2.7, 14.92], [1.58, 0.0, 14.92], [6.05, 0.0, 14.92], [5.39, 2.7, 14.92], [1.91, 6.74, 16.5], [5.72, 6.74, 16.5], [1.91, 1.35, 16.5], [5.72, 1.35, 16.5], [3.81, 8.09, 16.5], [0.0, 5.39, 16.5], [0.0, 2.23, 16.5], [3.81, 0.46, 16.5], [0.0, 8.55, 16.5], [3.81, 4.93, 16.5], [1.58, 0.0, 18.08], [2.23, 2.7, 18.08], [5.39, 2.7, 18.08], [6.05, 0.0, 18.08], [0.0, 4.04, 18.4], [3.81, 9.44, 18.4], [0.0, 9.44, 18.4], [3.81, 4.04, 18.4], [6.05, 8.09, 18.73], [5.39, 5.39, 18.73], [2.23, 5.39, 18.73], [1.58, 8.09, 18.73], [5.72, 1.35, 20.31], [1.91, 1.35, 20.31], [5.72, 6.74, 20.31], [1.91, 6.74, 20.31], [0.0, 2.7, 20.31], [3.81, 0.0, 20.31], [3.81, 7.63, 20.31], [0.0, 5.85, 20.31], [3.81, 3.16, 20.31], [0.0, 10.32, 20.31], [5.34, 5.43, 21.9], [6.1, 8.28, 21.63], [1.58, 8.08, 21.95], [2.21, 5.42, 21.9], [3.88, 9.25, 22.12], [7.57, 4.09, 22.29], [3.8, 4.12, 22.31], [0.03, 9.39, 22.22], [2.2, 2.73, 22.48], [1.73, 0.02, 22.32], [6.08, 10.77, 22.75], [5.37, 2.73, 22.7], [1.82, 6.6, 24.14], [5.56, 6.46, 24.64], [1.87, 1.27, 23.85], [5.84, 1.35, 24.14], [3.75, 8.06, 24.1], [7.52, 5.42, 24.12], [0.06, 2.19, 24.1], [3.81, 0.8, 24.42], [7.3, 8.35, 24.09], [3.7, 5.02, 24.16], [1.3, 10.4, 24.87], [6.34, 0.36, 25.99], [3.47, 9.55, 25.84], [7.46, 9.34, 25.81], [5.59, 8.36, 26.28], [1.39, 8.09, 26.4], [4.33, 4.05, 46.99], [2.34, 1.47, 46.99], [6.15, 3.78, 45.71], [2.7, 3.26, 45.71], [2.29, 5.48, 45.77], [0.47, 2.65, 45.77], [2.4, 1.47, 44.38], [4.35, 4.11, 44.39], [3.93, 6.53, 43.56], [2.01, 3.85, 43.55], [0.17, 4.25, 42.25], [3.69, 4.66, 42.25], [4.1, 2.43, 42.24], [5.83, 5.38, 42.24], [2.0, 3.83, 40.96], [3.9, 6.54, 40.96], [4.33, 4.14, 40.09], [2.43, 1.43, 40.09], [6.16, 3.71, 38.8], [2.64, 3.3, 38.8], [2.22, 5.53, 38.8], [0.5, 2.58, 38.8], [2.43, 1.43, 37.51], [4.33, 4.14, 37.51], [3.9, 6.54, 36.65], [2.0, 3.83, 36.65], [0.17, 4.25, 35.36], [3.69, 4.67, 35.36], [4.1, 2.43, 35.36], [5.83, 5.38, 35.36], [2.0, 3.83, 34.07], [3.9, 6.54, 34.07], [4.33, 4.14, 33.21], [2.43, 1.43, 33.21], [6.14, 3.72, 31.85], [2.58, 3.35, 31.98], [2.22, 5.56, 31.88], [0.46, 2.56, 31.92], [2.49, 1.45, 30.83], [4.18, 4.14, 30.67], [3.8, 6.65, 29.71], [1.88, 3.56, 29.67], [7.63, 4.35, 28.32], [3.46, 4.77, 28.54], [4.12, 2.68, 28.43], [5.62, 5.25, 28.84], [1.91, 3.95, 27.14], [4.07, 6.23, 26.99], [6.87, 0.45, 46.99], [4.88, 8.66, 46.99], [1.06, 0.19, 45.71], [5.24, 10.45, 45.71], [4.83, 1.88, 45.77], [3.01, 9.84, 45.77], [4.95, 8.65, 44.38], [6.89, 0.51, 44.39], [6.47, 2.93, 43.56], [4.55, 0.25, 43.55], [2.71, 0.65, 42.25], [6.23, 1.07, 42.25], [6.65, 9.62, 42.24], [0.75, 1.79, 42.24], [4.55, 0.23, 40.96], [6.45, 2.94, 40.96], [6.87, 0.54, 40.09], [4.97, 8.62, 40.09], [1.08, 0.11, 38.8], [5.19, 10.49, 38.8], [4.77, 1.94, 38.8], [3.05, 9.77, 38.8], [4.97, 8.62, 37.51], [6.87, 0.54, 37.51], [6.44, 2.94, 36.65], [4.55, 0.23, 36.65], [2.71, 0.66, 35.36], [6.23, 1.07, 35.36], [6.65, 9.62, 35.36], [0.75, 1.79, 35.36], [4.55, 0.23, 34.07], [6.45, 2.94, 34.07], [6.87, 0.54, 33.21], [4.97, 8.62, 33.21], [1.07, 0.09, 31.96], [5.22, 10.51, 31.83], [4.83, 1.93, 31.9], [3.09, 9.78, 31.94], [5.04, 8.63, 30.56], [6.92, 0.44, 30.51], [6.44, 2.91, 29.69], [4.53, 0.34, 29.64], [2.51, 1.16, 28.71], [6.03, 1.21, 28.11], [7.03, 9.4, 28.14], [0.54, 1.88, 28.16], [4.02, 0.66, 27.21], [6.27, 3.15, 27.02], [1.79, 7.64, 46.99], [7.42, 5.06, 46.99], [3.6, 7.38, 45.71], [0.16, 6.86, 45.71], [7.37, 9.07, 45.77], [5.55, 6.25, 45.77], [7.49, 5.06, 44.38], [1.81, 7.7, 44.39], [1.39, 10.12, 43.56], [7.09, 7.44, 43.55], [5.25, 7.84, 42.25], [1.14, 8.26, 42.25], [1.56, 6.03, 42.24], [3.29, 8.98, 42.24], [7.09, 7.42, 40.96], [1.36, 10.13, 40.96], [1.79, 7.73, 40.09], [7.51, 5.02, 40.09], [3.62, 7.3, 38.8], [0.1, 6.89, 38.8], [7.31, 9.13, 38.8], [5.59, 6.17, 38.8], [7.51, 5.02, 37.51], [1.79, 7.73, 37.51], [1.36, 10.13, 36.65], [7.09, 7.42, 36.65], [5.25, 7.85, 35.36], [1.14, 8.26, 35.36], [1.56, 6.03, 35.36], [3.29, 8.98, 35.36], [7.09, 7.42, 34.07], [1.36, 10.13, 34.07], [1.79, 7.73, 33.21], [7.51, 5.02, 33.21], [3.66, 7.36, 31.92], [0.12, 6.87, 31.92], [7.32, 9.1, 31.92], [5.6, 6.17, 31.85], [7.56, 5.0, 30.61], [1.82, 7.8, 30.73], [1.58, 10.19, 29.84], [7.23, 7.38, 29.68], [5.47, 7.54, 28.32], [1.41, 8.3, 28.58], [1.58, 6.03, 28.6], [3.57, 8.77, 28.22], [6.98, 6.15, 27.08], [1.65, 10.41, 27.43]], "largest_force_eV_per_A": 0.052}, "notes_on_the_results": {"warnings": ["La₂Zr₂O₇'s bare levels, and so the dipole, are those of its partly filled plane, and may be far from a real surface's. So may the line-up, where the crystals hardly bond.", "The joined cell has rearranged, moving an atom of F in YF₃ by 1.3 Å, and another search could end elsewhere."]}, "run_times": ["structure search with the learned potential PET-MAD and D3 (254 atoms): 1,126 s on 16 vCPUs (AMD EPYC).", "r²SCAN+rVV10 potentials and edges of a bulk crystal in our DFT code, 2 runs (16 to 22 atoms): 5 to 9 s each on 16 vCPUs (AMD EPYC).", "HSE06 band edges of a bulk crystal in our DFT code (22 atoms): 13 s on 60 vCPUs (AMD EPYC).", "HSE06 band edges of a bulk crystal in our DFT code (16 atoms): 9 s on 16 vCPUs (Intel Xeon).", "r²SCAN+rVV10 relaxation of a slab in our DFT code, 3 runs (110 to 254 atoms): 78 to 820 s each on 16 vCPUs (AMD EPYC, Intel Xeon).", "r²SCAN+rVV10 single point of a slab in our DFT code, 3 runs (110 to 254 atoms): 64 to 381 s each on 16 vCPUs (AMD EPYC)."]}